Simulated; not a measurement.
{"material": "Cmce P(010) on P4/nmm SmSF(001)", "family": "junctions of semiconductors and insulators", "design": {"substrate": "SmSF", "film": "P", "fit": 1}, "method": "One abrupt interface between two stoichiometric slabs in vacuum, at 0 K, with the film strained to the substrate. Indices are on the axes of each space group's standard setting. Each crystal was relaxed beforehand in r²SCAN+rVV10 in VASP. The learned potential PET-MAD ranked its faces and endings, and with D3 chose the arrangement, and but for magnetic metals and some other magnets set the film's thinning and inner displacements and each slab's far face, which DFT holds as they are. r²SCAN+rVV10 in our DFT code (PAW, 480 eV, dipole correction) relaxed up to 6 Å on each side of the interface, and the same atoms of each slab alone, for up to three pairs of endings. The values are those of the pair with the highest work of separation less the cost of its two cuts, which is the potential's less what the bare slabs gain in DFT. Band edges are those of the unstrained bulk crystals in HSE06, plus any spin–orbit shift from r²SCAN in VASP, lined up by the atoms' potentials in each slab's middle, and followed to the interface along any field there.", "check_against_measurements": {"summary": "The valence offsets were compared with published measurements on 103 pairs, whatever face was measured, and the conduction offsets on 40, many of them derived from measured gaps. They were 0.91 and 0.93 eV off (root mean square). Half of the valence offsets were within 0.38 eV, but 19 missed by over 1 eV, and the worst by 3.9 eV. Sorted afterwards, those with a face that is said to be made neutral by a partly filled plane, or with a warning of a field, did no better than predicting no change, and those with a gap of over 6 eV were about 1.2 eV off. The work and the dipole are unchecked. About a fifth of the library was added after this comparison: most of its magnets, ordered alloys and semimetals, every crystal of over 24 atoms, and those with Pr, Nd or a noble gas.", "properties": {"valence offset": {"bar": "missed, with a mean error in a change of 0.92 eV, against a bar of 0.35 and 1.76 for predicting no change", "least_change_taken_as_resolved": "0.95 eV"}, "conduction offset": {"bar": "missed, with a mean error in a change of 0.70 eV, against a bar of 0.35 and 1.42 for predicting no change", "least_change_taken_as_resolved": "0.95 eV"}}}, "known_limit": "Where our DFT code holds a lanthanide's 4f shell in the core, it uses pslibrary's PAW files with an added f projector. That projector was set by agreement with VASP, so a repeat in VASP isn't wholly independent. Our DFT code often warns that a k-mesh, which is shifted off Γ, lacks the crystal's symmetry. For 107 bulk crystals with that warning, the HSE06 gaps were within 0.1 eV of VASP's. Its effect on the slabs is untested.", "warnings": ["The 4f electrons of Sm are held in the core, as for a trivalent atom, by pslibrary's PAW files with an added f projector that was set by agreement with VASP.", "Nothing tests how far the two crystals would react in time, or whether this interface could be grown. Other faces, endings or oxygen contents can give very different values."], "caution": "Some of these results are doubtful; see the notes after them.", "substrate": {"formula": "SmSF", "space_group": "P4/nmm", "lattice_lengths_A": [3.866, 3.866, 6.854], "face": "(001)", "cells_in_the_ending": 1, "outer_planes_before_relaxing": "S, Sm at 0.9 Å, F₂ at 2.4 Å", "on_the_relaxed_bare_face": "each element's outermost atom lies at a depth of 0.0 Å for S, 0.9 Å for Sm and 2.5 Å for F", "hse06_gap_eV": 2.04, "r2scan_rvv10_gap_without_spin_orbit_coupling_eV": 1.6, "spin_orbit_coupling_included": true, "bare_ionisation_energy_eV": 7.13, "bare_electron_affinity_eV": 5.09}, "film": {"formula": "P", "space_group": "Cmce", "lattice_lengths_A": [3.287, 10.659, 4.484], "face": "(010)", "cells_in_the_ending": 1, "outer_planes_before_relaxing": "P₂, P₂ at 2.1 Å", "note": "The lattice lengths are the unstrained crystal's, and the bare levels the strained film's.", "hse06_gap_eV": 0.39, "r2scan_rvv10_gap_without_spin_orbit_coupling_eV": 0.01, "spin_orbit_coupling_included": false, "bare_ionisation_energy_eV": 4.68, "bare_electron_affinity_eV": 4.29}, "fit": "6 cells of P(010) on 6 of SmSF(001), with [10-1] along [110], in 89.7 Å² and 228 atoms; the film is strained by +3.7% and −2.2% in the plane and +0.1% along its normal", "values": {"valence_offset_eV": 2.24, "conduction_offset_eV": 0.59, "work_of_separation_J_per_m2": 0.31, "shortest_distance_across_A": 3.41, "interface_dipole_eV": -0.21, "alignment": "a broken gap (type III), with the lower conduction edge in SmSF and the higher valence edge in P"}, "standard_errors": {"valence_offset_eV": 0.2, "conduction_offset_eV": 0.2, "interface_dipole_eV": 0.2}, "definitions": {"valence_offset_eV": "The film's valence edge less the substrate's.", "conduction_offset_eV": "The film's conduction edge less the substrate's.", "work_of_separation_J_per_m2": "The energy to part the interface into two relaxed slabs, with the film still strained.", "shortest_distance_across_A": "The shortest distance between an atom of the substrate and one of the film.", "interface_dipole_eV": "How far joining raises the film's levels against the substrate's, from where a common vacuum level puts them.", "standard_errors": "Rough allowances for tied endings, a field in a slab, charge in r²SCAN's bands or a semimetal's gap on the k-mesh. They aren't statistical, and leave out the method's own error."}, "search": ["the learned potential PET-MAD, with D3's dispersion, relaxed 32 placings, and has a work of separation of 0.29 J/m² for this one", "SmSF ends, before relaxing and in one cell of its face, in S, Sm at 0.9 Å, F₂ at 2.4 Å", "P ends, before relaxing and in one cell of its face, in P₂, P₂ at 2.1 Å", "the potential has no spin, and was given Y in place of Sm"], "other_endings": [], "bonding": "shortest distance across 3.41 Å (P–S, the film's atom first); contacts within 1.17 times their covalent radii and 0.7 Å of both atoms' shortest: none", "structure": {"cell_A": [[3.866, 3.866, 0.0], [-11.599, 11.599, 0.0], [0.0, 0.0, 60.48]], "symbols": "S Sm F F Sm S S Sm F F Sm S S Sm F F Sm S S Sm F F Sm S S Sm F F Sm S S Sm F F Sm S S Sm F F Sm S S Sm F F Sm S S Sm F F Sm S S Sm F F Sm S S Sm F F Sm S S Sm F F Sm S S Sm F F Sm S S Sm F F Sm S S Sm F F Sm S S Sm F F Sm S S Sm F F Sm S S Sm F F Sm S P P P P P P P P P P P P P P P P P P P P P P P P P P P P P P P P P P P P P P P P P P P P P P P P P P P P P P P P P P P P P P P P P P P P P P P P P P P P P P P P P P P P P P P P P P P P P P P P P P P P P P P P P P P P P P P P P P P P P P P P", "substrate_atoms": 108, "positions_from_the_learned_potential_A": [[-5.79, 7.73, 7.77], [-7.72, 9.66, 8.7], [-7.72, 7.73, 10.21], [-5.8, 9.67, 10.21], [-5.8, 7.73, 11.73], [-7.73, 9.67, 12.54], [-5.8, 7.73, 14.55], [-7.73, 9.67, 15.41], [-7.73, 7.73, 16.97], [-5.8, 9.67, 16.97], [-5.8, 7.73, 18.53], [-7.73, 9.67, 19.39], [-5.8, 7.73, 21.41], [-7.73, 9.66, 22.2], [-3.86, 11.6, 23.74], [-5.8, 9.66, 23.74], [-5.81, 7.74, 25.25], [-7.74, 9.66, 26.15], [-5.79, 11.6, 7.77], [-7.72, 13.53, 8.7], [-7.72, 11.6, 10.21], [-9.66, 9.67, 10.21], [-5.8, 11.6, 11.73], [-7.73, 13.53, 12.54], [-5.8, 11.6, 14.55], [-7.73, 13.53, 15.41], [-7.73, 11.6, 16.97], [-9.67, 9.67, 16.97], [-5.8, 11.6, 18.53], [-7.73, 13.53, 19.39], [-5.8, 11.6, 21.41], [-7.73, 13.53, 22.2], [-7.73, 11.6, 23.74], [-9.66, 9.67, 23.74], [-5.8, 11.61, 25.24], [-7.73, 13.53, 26.14], [-1.93, 3.87, 7.77], [-3.86, 5.8, 8.7], [-3.86, 3.87, 10.21], [-1.93, 5.8, 10.21], [-1.94, 3.87, 11.73], [-3.87, 5.8, 12.54], [-1.93, 3.87, 14.55], [-3.87, 5.8, 15.41], [-3.87, 3.87, 16.97], [-1.93, 5.8, 16.97], [-1.93, 3.87, 18.53], [-3.87, 5.8, 19.39], [-1.93, 3.87, 21.41], [-3.87, 5.8, 22.21], [-3.86, 3.86, 23.75], [-1.93, 5.8, 23.75], [-1.92, 3.85, 25.26], [-3.87, 5.8, 26.16], [-1.93, 7.73, 7.77], [-3.86, 9.66, 8.7], [-3.86, 7.73, 10.21], [-5.8, 5.8, 10.21], [-1.94, 7.73, 11.73], [-3.87, 9.67, 12.54], [-1.93, 7.73, 14.55], [-3.87, 9.67, 15.41], [-3.87, 7.73, 16.97], [-1.93, 9.67, 16.97], [-1.93, 7.73, 18.53], [-3.87, 9.67, 19.39], [-1.93, 7.73, 21.41], [-3.87, 9.67, 22.21], [-3.86, 7.73, 23.75], [-5.8, 5.8, 23.75], [-1.93, 7.73, 25.24], [-3.87, 9.67, 26.15], [-9.66, 11.6, 7.77], [0.01, 1.93, 8.7], [-11.59, 11.6, 10.21], [-9.66, 13.53, 10.21], [-9.67, 11.6, 11.73], [-0.0, 1.93, 12.54], [-9.67, 11.6, 14.55], [-0.0, 1.93, 15.41], [0.0, 0.0, 16.97], [1.93, 1.93, 16.97], [-9.67, 11.6, 18.53], [-0.0, 1.93, 19.39], [-9.67, 11.6, 21.41], [-0.0, 1.93, 22.21], [-11.6, 11.6, 23.74], [-9.66, 13.53, 23.74], [-9.66, 11.6, 25.24], [0.01, 1.94, 26.16], [1.94, 3.87, 7.77], [0.01, 5.8, 8.7], [0.01, 3.87, 10.21], [-1.93, 1.93, 10.21], [1.93, 3.87, 11.73], [-0.0, 5.8, 12.54], [1.93, 3.87, 14.55], [-0.0, 5.8, 15.41], [-0.0, 3.87, 16.97], [1.93, 5.8, 16.97], [1.93, 3.87, 18.53], [-0.0, 5.8, 19.39], [1.93, 3.87, 21.41], [0.0, 5.8, 22.21], [0.0, 3.87, 23.74], [-1.93, 1.94, 23.75], [1.94, 3.85, 25.25], [0.01, 5.79, 26.16], [-0.28, 3.84, 52.71], [-1.39, 1.96, 52.7], [0.54, 3.89, 50.63], [2.31, 2.55, 50.62], [0.1, 2.23, 47.42], [-1.67, 3.57, 47.41], [0.91, 2.28, 45.32], [2.04, 4.16, 45.31], [-0.22, 3.84, 42.08], [-1.34, 1.96, 42.08], [0.59, 3.89, 39.98], [2.36, 2.55, 39.98], [0.1, 2.23, 36.75], [-1.67, 3.57, 36.74], [0.91, 2.28, 34.65], [2.04, 4.16, 34.64], [-0.42, 3.79, 31.46], [-1.55, 1.91, 31.41], [0.36, 3.86, 29.37], [2.13, 2.53, 29.32], [-0.92, 7.06, 52.71], [-2.04, 5.18, 52.7], [-0.1, 7.11, 50.63], [1.66, 5.77, 50.62], [-0.54, 5.46, 47.42], [-2.31, 6.8, 47.41], [0.27, 5.5, 45.32], [-2.47, 3.52, 45.31], [-0.87, 7.07, 42.08], [-1.99, 5.18, 42.08], [-0.06, 7.12, 39.98], [1.71, 5.77, 39.98], [-0.54, 5.46, 36.75], [-2.31, 6.8, 36.74], [0.27, 5.5, 34.65], [-2.47, 3.52, 34.64], [-1.04, 7.02, 31.48], [-2.18, 5.15, 31.46], [-0.27, 7.09, 29.38], [1.5, 5.74, 29.33], [-6.08, 9.64, 52.71], [-7.19, 7.76, 52.7], [-5.26, 9.69, 50.63], [-3.49, 8.35, 50.62], [-5.7, 8.03, 47.42], [-7.47, 9.37, 47.41], [-4.89, 8.08, 45.32], [-3.76, 9.96, 45.31], [-6.02, 9.64, 42.08], [-7.14, 7.76, 42.08], [-5.21, 9.69, 39.98], [-3.44, 8.35, 39.98], [-5.7, 8.03, 36.75], [-7.47, 9.37, 36.74], [-4.89, 8.08, 34.65], [-3.76, 9.96, 34.64], [-6.15, 9.62, 31.42], [-7.28, 7.74, 31.45], [-5.34, 9.67, 29.33], [-3.58, 8.31, 29.37], [-5.43, 6.42, 52.71], [-2.68, 8.41, 52.7], [-4.61, 6.47, 50.63], [-2.85, 5.13, 50.62], [-1.19, 8.68, 47.42], [-2.96, 10.02, 47.41], [-4.24, 4.86, 45.32], [-3.12, 6.74, 45.31], [-5.38, 6.42, 42.08], [-2.63, 8.41, 42.08], [-4.57, 6.47, 39.98], [-2.8, 5.13, 39.98], [-1.19, 8.68, 36.75], [-2.96, 10.02, 36.74], [-4.24, 4.86, 34.65], [-3.12, 6.74, 34.64], [-5.53, 6.39, 31.47], [-2.8, 8.38, 31.46], [-4.74, 6.45, 29.39], [-2.97, 5.09, 29.37], [-6.72, 12.86, 52.71], [-7.84, 10.98, 52.7], [-5.9, 12.91, 50.63], [-4.14, 11.57, 50.62], [-6.34, 11.25, 47.42], [-8.11, 12.6, 47.41], [-5.53, 11.3, 45.32], [-8.27, 9.32, 45.31], [-6.67, 12.87, 42.08], [-7.79, 10.98, 42.08], [-5.86, 12.91, 39.98], [-4.09, 11.57, 39.98], [-6.34, 11.25, 36.75], [-8.11, 12.6, 36.74], [-5.53, 11.3, 34.65], [-8.27, 9.32, 34.64], [-6.82, 12.84, 31.4], [-7.93, 10.96, 31.42], [-5.98, 12.88, 29.32], [-4.21, 11.55, 29.36], [0.37, 0.62, 52.71], [-8.48, 14.2, 52.7], [-10.41, 12.27, 50.63], [-8.65, 10.93, 50.62], [-6.99, 14.48, 47.42], [2.84, 4.22, 47.41], [-10.04, 10.66, 45.32], [-8.92, 12.54, 45.31], [0.42, 0.62, 42.08], [-8.43, 14.21, 42.08], [-10.37, 12.27, 39.98], [-8.6, 10.93, 39.98], [-6.99, 14.48, 36.75], [2.84, 4.22, 36.74], [-10.04, 10.66, 34.65], [-8.92, 12.54, 34.64], [0.22, 0.58, 31.44], [-8.62, 14.16, 31.39], [-10.56, 12.22, 29.36], [-8.76, 10.93, 29.34]], "relaxed_positions_A": [[-5.79, 7.73, 7.77], [-7.72, 9.66, 8.7], [-7.72, 7.73, 10.21], [-5.8, 9.67, 10.21], [-5.8, 7.73, 11.73], [-7.73, 9.67, 12.54], [-5.8, 7.73, 14.55], [-7.73, 9.67, 15.41], [-7.73, 7.73, 16.97], [-5.8, 9.67, 16.97], [-5.8, 7.73, 18.53], [-7.73, 9.67, 19.39], [-5.8, 7.73, 21.41], [-7.73, 9.67, 22.25], [-3.87, 11.6, 23.8], [-5.8, 9.67, 23.8], [-5.81, 7.74, 25.34], [-7.73, 9.66, 26.27], [-5.79, 11.6, 7.77], [-7.72, 13.53, 8.7], [-7.72, 11.6, 10.21], [-9.66, 9.67, 10.21], [-5.8, 11.6, 11.73], [-7.73, 13.53, 12.54], [-5.8, 11.6, 14.55], [-7.73, 13.53, 15.41], [-7.73, 11.6, 16.97], [-9.67, 9.67, 16.97], [-5.8, 11.6, 18.53], [-7.73, 13.53, 19.39], [-5.8, 11.6, 21.41], [-7.73, 13.53, 22.26], [-7.73, 11.6, 23.8], [-9.66, 9.67, 23.8], [-5.8, 11.6, 25.35], [-7.73, 13.53, 26.27], [-1.93, 3.87, 7.77], [-3.86, 5.8, 8.7], [-3.86, 3.87, 10.21], [-1.93, 5.8, 10.21], [-1.94, 3.87, 11.73], [-3.87, 5.8, 12.54], [-1.93, 3.87, 14.55], [-3.87, 5.8, 15.41], [-3.87, 3.87, 16.97], [-1.93, 5.8, 16.97], [-1.93, 3.87, 18.53], [-3.87, 5.8, 19.39], [-1.93, 3.87, 21.41], [-3.87, 5.8, 22.25], [-3.87, 3.86, 23.8], [-1.93, 5.8, 23.8], [-1.92, 3.86, 25.34], [-3.87, 5.8, 26.26], [-1.93, 7.73, 7.77], [-3.86, 9.66, 8.7], [-3.86, 7.73, 10.21], [-5.8, 5.8, 10.21], [-1.94, 7.73, 11.73], [-3.87, 9.67, 12.54], [-1.93, 7.73, 14.55], [-3.87, 9.67, 15.41], [-3.87, 7.73, 16.97], [-1.93, 9.67, 16.97], [-1.93, 7.73, 18.53], [-3.87, 9.67, 19.39], [-1.93, 7.73, 21.41], [-3.87, 9.67, 22.25], [-3.86, 7.73, 23.8], [-5.8, 5.8, 23.8], [-1.93, 7.73, 25.34], [-3.87, 9.67, 26.26], [-9.66, 11.6, 7.77], [0.01, 1.93, 8.7], [-11.59, 11.6, 10.21], [-9.66, 13.53, 10.21], [-9.67, 11.6, 11.73], [0.0, 1.93, 12.54], [-9.67, 11.6, 14.55], [0.0, 1.93, 15.41], [0.0, 0.0, 16.97], [1.93, 1.93, 16.97], [-9.67, 11.6, 18.53], [0.0, 1.93, 19.39], [-9.67, 11.6, 21.41], [0.0, 1.93, 22.25], [-11.6, 11.6, 23.8], [-9.67, 13.53, 23.8], [-9.67, 11.6, 25.35], [0.0, 1.94, 26.27], [1.94, 3.87, 7.77], [0.01, 5.8, 8.7], [0.01, 3.87, 10.21], [-1.93, 1.93, 10.21], [1.93, 3.87, 11.73], [0.0, 5.8, 12.54], [1.93, 3.87, 14.55], [0.0, 5.8, 15.41], [0.0, 3.87, 16.97], [1.93, 5.8, 16.97], [1.93, 3.87, 18.53], [0.0, 5.8, 19.39], [1.93, 3.87, 21.41], [0.0, 5.8, 22.25], [0.0, 3.86, 23.8], [-1.93, 1.93, 23.8], [1.94, 3.86, 25.35], [0.0, 5.79, 26.27], [-0.34, 3.83, 52.88], [-1.46, 1.95, 52.87], [0.48, 3.88, 50.8], [2.24, 2.54, 50.79], [0.03, 2.23, 47.59], [-1.73, 3.57, 47.58], [0.84, 2.27, 45.49], [1.97, 4.15, 45.48], [-0.29, 3.84, 42.25], [-1.41, 1.96, 42.25], [0.52, 3.89, 40.15], [2.29, 2.54, 40.15], [0.03, 2.23, 36.92], [-1.73, 3.57, 36.91], [0.84, 2.27, 34.82], [1.97, 4.15, 34.81], [-0.43, 3.8, 31.59], [-1.56, 1.91, 31.55], [0.34, 3.86, 29.48], [2.12, 2.54, 29.42], [-0.99, 7.06, 52.88], [-2.1, 5.18, 52.87], [-0.17, 7.11, 50.8], [1.6, 5.76, 50.79], [-0.61, 5.45, 47.59], [-2.38, 6.79, 47.58], [0.2, 5.5, 45.49], [-2.54, 3.51, 45.48], [-0.93, 7.06, 42.25], [-2.06, 5.18, 42.25], [-0.12, 7.11, 40.15], [1.65, 5.77, 40.15], [-0.61, 5.45, 36.92], [-2.38, 6.79, 36.91], [0.2, 5.5, 34.82], [-2.54, 3.51, 34.81], [-1.04, 7.02, 31.61], [-2.19, 5.15, 31.59], [-0.28, 7.09, 29.5], [1.48, 5.74, 29.45], [-6.14, 9.63, 52.88], [-7.26, 7.75, 52.87], [-5.32, 9.68, 50.8], [-3.56, 8.34, 50.79], [-5.77, 8.02, 47.59], [-7.53, 9.37, 47.58], [-4.95, 8.07, 45.49], [-3.83, 9.95, 45.48], [-6.09, 9.64, 42.25], [-7.21, 7.75, 42.25], [-5.28, 9.69, 40.15], [-3.51, 8.34, 40.15], [-5.77, 8.02, 36.92], [-7.53, 9.37, 36.91], [-4.95, 8.07, 34.82], [-3.83, 9.95, 34.81], [-6.15, 9.63, 31.55], [-7.28, 7.75, 31.58], [-5.32, 9.67, 29.45], [-3.56, 8.31, 29.49], [-5.5, 6.41, 52.88], [-2.75, 8.4, 52.87], [-4.68, 6.46, 50.8], [-2.91, 5.12, 50.79], [-1.25, 8.67, 47.59], [-3.02, 10.01, 47.58], [-4.31, 4.85, 45.49], [-3.18, 6.73, 45.48], [-5.44, 6.41, 42.25], [-2.7, 8.4, 42.25], [-4.63, 6.46, 40.15], [-2.86, 5.12, 40.15], [-1.25, 8.67, 36.92], [-3.02, 10.01, 36.91], [-4.31, 4.85, 34.82], [-3.18, 6.73, 34.81], [-5.51, 6.39, 31.6], [-2.8, 8.39, 31.6], [-4.73, 6.45, 29.49], [-2.97, 5.09, 29.49], [-6.79, 12.86, 52.88], [-7.9, 10.98, 52.87], [-5.97, 12.9, 50.8], [-4.2, 11.56, 50.79], [-6.41, 11.25, 47.59], [-8.18, 12.59, 47.58], [-5.6, 11.3, 45.49], [-8.34, 9.31, 45.48], [-6.73, 12.86, 42.25], [-7.85, 10.98, 42.25], [-5.92, 12.91, 40.15], [-4.15, 11.56, 40.15], [-6.41, 11.25, 36.92], [-8.18, 12.59, 36.91], [-5.6, 11.3, 34.82], [-8.34, 9.31, 34.81], [-6.82, 12.85, 31.5], [-7.93, 10.96, 31.53], [-5.96, 12.87, 29.42], [-4.18, 11.55, 29.47], [0.3, 0.61, 52.88], [-8.55, 14.2, 52.87], [-10.48, 12.26, 50.8], [-8.71, 10.92, 50.79], [-7.05, 14.47, 47.59], [2.78, 4.21, 47.58], [-10.11, 10.65, 45.49], [-8.98, 12.53, 45.48], [0.36, 0.61, 42.25], [-8.5, 14.2, 42.25], [-10.43, 12.26, 40.15], [-8.66, 10.92, 40.15], [-7.05, 14.47, 36.92], [2.78, 4.21, 36.91], [-10.11, 10.65, 34.82], [-8.98, 12.53, 34.81], [0.22, 0.58, 31.53], [-8.62, 14.16, 31.5], [-10.55, 12.22, 29.43], [-8.75, 10.93, 29.43]], "largest_force_eV_per_A": 0.044}, "notes_on_the_results": {"warnings": ["r²SCAN all but closes P's gap, so its edges are less sure.", "In r²SCAN's narrower gaps the two crystals' bands overlap, so charge that passes between them may make the offsets too small."]}, "run_times": ["structure search with the learned potential PET-MAD and D3 (228 atoms): 462 s on 16 vCPUs (Intel Xeon).", "r²SCAN+rVV10 potentials and edges of a bulk crystal in our DFT code, 2 runs (4 to 6 atoms): 4 to 6 s each on 16 vCPUs (AMD EPYC).", "HSE06 band edges of a bulk crystal in our DFT code (6 atoms): 72 s on 16 vCPUs (Intel Xeon).", "HSE06 band edges of a bulk crystal in our DFT code (4 atoms): 7 s on 16 vCPUs (AMD EPYC).", "r²SCAN+rVV10 relaxation of a slab in our DFT code, 3 runs (108 to 228 atoms): 119 to 1,064 s each on 16 vCPUs (AMD EPYC, Intel Xeon).", "r²SCAN+rVV10 single point of a slab in our DFT code, 3 runs (108 to 228 atoms): 50 to 367 s each on 16 vCPUs (AMD EPYC)."]}